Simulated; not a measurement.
{"film": "amorphous In–Ga–Zn oxide (In:Ga:Zn = 1:1:4)", "defect": "an added N₂ molecule", "series": "N₂ molecules in amorphous In–Ga–Zn oxide (In:Ga:Zn = 1:1:4), from site to site", "method": "Plane-wave PAW DFT in our DFT code, at the one k-point (¼, ¼, ¼) and at the film's own fixed lattice. r²SCAN found the structures, with the middle of a smooth cutoff at 330 eV in the searches and then at 540 eV. HSE06, DD-PBE0 and HISS are single points at those structures, at 510 eV. DD-PBE0 has 1/ε∞ = 0.272 of exact exchange, by the film's calculated ε∞, and HISS is a double range-separated hybrid. An even number of electrons was relaxed without spin, and then tested for a lower magnetic state in r²SCAN, but not in the hybrids. \"HSE06, relaxed\" is no single point, but has each structure converged again in HSE06. At each charge DFT relaxed starting structures about the site. Where a first round of those gave a form of the wanted sort, with an even number of electrons, a learned potential proposed more. The lowest form of that sort was taken, which needn't be the lowest in the cell. Where hops were searched, it then settled, step by step, into any lower minimum that it reaches with its charge kept, either over less than 0.2 eV or, if that minimum is no hop away, by a way no higher than its lowest hop. The film wasn't annealed about it. Only whole, neutral N₂ was searched. The first starts lay within about 3.5 Å of the chosen O, and were followed wherever they relaxed to. No dispersion correction was added, which would lower a molecule's energy in the film. Its turning and rattling are treated as harmonic vibrations, which is crude in a wide void. A formation energy counts from the free molecule at rest. The edges are from a 2×2×2 mesh through Γ. Electrons that spread over more than a quarter of the atoms are the band's, and give no value. Atoms' charges and spins, lengths and harmonic wavenumbers are r²SCAN's, the last with all but the defect's own atoms held. A free energy adds the ideal gases, those atoms' modes and an O₂'s spin states, less the chosen O's three modes for each O of the film that those atoms include or replace, and no other change in the film's vibrations or edges. To see whether the glass itself had relaxed, each of r²SCAN's forms was undone and relaxed, which can miss a gain. A form one hop away wasn't, and may include one. It's the end of a hop that was recorded, and others may end lower. In, Ga and Zn count as bonded to O, F or N within 2.65, 2.35 and 2.5 Å, and to Cl within 0.35 more. Two anions are bonded within 2.1 Å, or 2.3 with Cl. A metal's count of O leaves out an added O₂. Its bond to O is broken or made if it passes that length by 0.15 Å on both sides. Coordinates are in Å from the middle of the defect's anions, or from the O that has most of a lone hole, as are a form's distances to the chosen site and to other forms. The film's change leaves out any atom that is added or taken out, with its bonds.", "film's_making": "The film is modelled by 6 cubic, periodic and stoichiometric cells of 156 atoms, with no surface and no hydrogen of their own. A learned potential cooled each from a melt, at 10 K/ps from 1,900 to 700 K, at no pressure. 2 more of this film's cells were dropped for beginning to crystallise. r²SCAN relaxed the cells to zero pressure, though a cube keeps a shear stress of about 1 GPa, and aged them: it put a vacancy (neutral, and +2) or a proton at each O, or a hydride beside each metal atom, relaxed, undid that and relaxed again, and kept any form that was over 0.04 eV lower with no O–O or metal–metal bond. A wider search can still find lower ones. A sputtered or ALD film isn't made so, and its structure may differ.", "known_errors": "At 30 sites of ten such defects in three compositions, r²SCAN's search was repeated with up to twice the starts and other random shakes. Of their 55 forms, 51 kept their energy within 0.05 eV. The other four differed by 0.3 to 0.5 eV (20 to 35% of r²SCAN's mean gap), two each way, so a search can miss a lower form. In cells four times as large, relaxed again in r²SCAN at the lower cutoff and with no new search, 55 formation energies moved by 0.13 eV, and 39 levels by 0.12 (root mean squares; both about 9% of that gap). Those of charged added O, of two holes and of two trapped electrons moved by up to 0.5. At the same structures, 16 r²SCAN levels differed in VASP by 0.04 eV, and 47 formation energies by 0.08 (root mean squares; 3 and 6% of that gap).", "lab_check": "No energy or level of this defect in an amorphous film was compared with a measurement, so those and their trends with composition are unchecked.", "cell": {"atoms": "In12 Ga12 Zn48 O84", "side_Å": 12.51, "film's_density_g/cm³": 5.7}, "site": "cell 6, site 115, an O that was chosen beside its cell's widest void", "cell's_gap_eV": {"r²SCAN": 1.17, "HSE06": 2.35, "DD-PBE0": 3.26, "HISS": 3.24, "HSE06, relaxed": 2.42}, "charges": [{"charge": "0", "starting_structures": "27", "it_is": "an N₂ molecule", "bonds": ["N–N at 1.097 Å"], "its_anions": [{"atom": "N", "its_metals_(and_how_many_O_each_has)": "Zn at 2.44 Å (3 O)", "Bader_charge_e": -0.06}, {"atom": "N", "its_metals_(and_how_many_O_each_has)": "none", "Bader_charge_e": -0.06}], "from_the_chosen_site_Å": 2.19, "film's_change": {"furthest_move": "O by 0.59 Å", "move_over_0.5_Å": "2 O and 1 Zn", "bonds_broken": "1 Zn–O", "bonds_made": "1 Ga–O"}, "its_own_atoms'_wavenumbers_cm⁻¹": [2344, 261, 246, 208, 146, 128], "formation_energy_eV": {"r²SCAN": 0.78, "HSE06": 1.2, "DD-PBE0": 1.17, "HISS": 1.08, "HSE06, relaxed": 1.2}, "to_add_for_a_free_energy_eV": {"against": "1 bar of N₂"}}], "note_on_the_runs": "A run of rough relaxations has up to four, with the time of all and the steps of the longest.", "run_times": ["rough r²SCAN relaxations of a search, in our DFT code, 9 runs (156 to 158 atoms): 83 to 947 s each on 4 vCPUs (AMD EPYC, Intel Xeon).", "relaxations with a learned potential, and not DFT (158 atoms): 7 s on one shared H100.", "r²SCAN relaxation and single point, in our DFT code (158 atoms): 220 s on 8 vCPUs (AMD EPYC).", "single points in HSE06, DD-PBE0, HISS, with the search for lower states, in our DFT code (158 atoms): 39 s on one H100.", "HSE06 relaxation and single point, in our DFT code (158 atoms): 26 s on one H100.", "r²SCAN force constants by finite differences, in our DFT code, 2 runs (156 to 158 atoms): 446 to 522 s each on 8 vCPUs (Intel Xeon).", "the molecule N₂ in each method, with its modes, in our DFT code (2 atoms): 216 s on 8 vCPUs (Intel Xeon).", "r²SCAN relaxation and single point, in our DFT code (156 atoms): 14 s on one H200.", "single points in HSE06, DD-PBE0, HISS, with the search for lower states, in our DFT code (156 atoms): 43 s on one H200.", "HSE06 relaxation and single point, in our DFT code (156 atoms): 23 s on one H200.", "single points in r²SCAN, HSE06, DD-PBE0, HISS, with the search for lower states, in our DFT code (156 atoms): 92 s on one H200.", "single points in HSE06, with the search for lower states, in our DFT code (156 atoms): 33 s on one H200."]}